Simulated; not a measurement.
{"material": "F-43m CdTe(110) on F-43m LiZnP(110)", "family": "junctions of semiconductors and insulators", "design": {"substrate": "LiZnP", "film": "CdTe", "fit": 1}, "method": "One abrupt interface between two stoichiometric slabs in vacuum, at 0 K, with the film strained to the substrate. Indices are on the axes of each space group's standard setting. Each crystal was relaxed beforehand in r²SCAN+rVV10 in VASP. The learned potential PET-MAD ranked its faces and endings, and with D3 chose the arrangement, and but for magnetic metals and some other magnets set the film's thinning and inner displacements and each slab's far face, which DFT holds as they are. r²SCAN+rVV10 in our DFT code (PAW, 480 eV, dipole correction) relaxed up to 6 Å on each side of the interface, and the same atoms of each slab alone, for up to three pairs of endings. The values are those of the pair with the highest work of separation less the cost of its two cuts, which is the potential's less what the bare slabs gain in DFT. Band edges are those of the unstrained bulk crystals in HSE06, plus any spin–orbit shift from r²SCAN in VASP, lined up by the atoms' potentials in each slab's middle, and followed to the interface along any field there.", "check_against_measurements": {"summary": "The valence offsets were compared with published measurements on 103 pairs, whatever face was measured, and the conduction offsets on 40, many of them derived from measured gaps. They were 0.91 and 0.93 eV off (root mean square). Half of the valence offsets were within 0.38 eV, but 19 missed by over 1 eV, and the worst by 3.9 eV. Sorted afterwards, those with a face that is said to be made neutral by a partly filled plane, or with a warning of a field, did no better than predicting no change, and those with a gap of over 6 eV were about 1.2 eV off. The work and the dipole are unchecked. About a fifth of the library was added after this comparison: most of its magnets, ordered alloys and semimetals, every crystal of over 24 atoms, and those with Pr, Nd or a noble gas.", "properties": {"valence offset": {"bar": "missed, with a mean error in a change of 0.92 eV, against a bar of 0.35 and 1.76 for predicting no change", "least_change_taken_as_resolved": "0.95 eV"}, "conduction offset": {"bar": "missed, with a mean error in a change of 0.70 eV, against a bar of 0.35 and 1.42 for predicting no change", "least_change_taken_as_resolved": "0.95 eV"}}}, "known_limit": "Our DFT code often warns that a k-mesh, which is shifted off Γ, lacks the crystal's symmetry. For 107 bulk crystals with that warning, the HSE06 gaps were within 0.1 eV of VASP's. Its effect on the slabs is untested.", "warnings": ["Nothing tests how far the two crystals would react in time, or whether this interface could be grown. Other faces, endings or oxygen contents can give very different values."], "substrate": {"formula": "LiZnP", "space_group": "F-43m", "lattice_lengths_A": [5.689, 5.689, 5.689], "face": "(110)", "cells_in_the_ending": 1, "outer_planes_before_relaxing": "LiZnP, LiZnP at 2.0 Å", "on_the_relaxed_bare_face": "each element's outermost atom lies at a depth of 0.0 Å for Li, 0.2 Å for P and 0.7 Å for Zn", "hse06_gap_eV": 1.85, "r2scan_rvv10_gap_without_spin_orbit_coupling_eV": 1.52, "spin_orbit_coupling_included": true, "bare_ionisation_energy_eV": 4.46, "bare_electron_affinity_eV": 2.61}, "film": {"formula": "CdTe", "space_group": "F-43m", "lattice_lengths_A": [6.527, 6.527, 6.527], "face": "(110)", "cells_in_the_ending": 1, "outer_planes_before_relaxing": "CdTe, CdTe at 2.3 Å", "on_the_relaxed_bare_face": "each element's outermost atom lies at a depth of 0.0 Å for Te and 0.8 Å for Cd", "note": "The lattice lengths are the unstrained crystal's, and the bare levels the strained film's.", "hse06_gap_eV": 1.29, "r2scan_rvv10_gap_without_spin_orbit_coupling_eV": 1.17, "spin_orbit_coupling_included": true, "bare_ionisation_energy_eV": 5.45, "bare_electron_affinity_eV": 4.16}, "fit": "3 cells of CdTe(110) on 4 of LiZnP(110), with [1-1-2] along [1-10], in 91.6 Å² and 192 atoms; the film is strained by +0.7% and +0.7% in the plane and −0.5% along its normal", "values": {"valence_offset_eV": -0.43, "conduction_offset_eV": -0.99, "work_of_separation_J_per_m2": 0.31, "shortest_distance_across_A": 2.67, "interface_dipole_eV": 0.57, "alignment": "staggered (type II), with the lower conduction edge in CdTe and the higher valence edge in LiZnP"}, "standard_errors": {}, "definitions": {"valence_offset_eV": "The film's valence edge less the substrate's.", "conduction_offset_eV": "The film's conduction edge less the substrate's.", "work_of_separation_J_per_m2": "The energy to part the interface into two relaxed slabs, with the film still strained.", "shortest_distance_across_A": "The shortest distance between an atom of the substrate and one of the film.", "interface_dipole_eV": "How far joining raises the film's levels against the substrate's, from where a common vacuum level puts them."}, "search": ["the learned potential PET-MAD, with D3's dispersion, relaxed 32 placings, and has a work of separation of 0.40 J/m² for this one", "LiZnP ends, before relaxing and in one cell of its face, in LiZnP, LiZnP at 2.0 Å", "CdTe ends, before relaxing and in one cell of its face, in CdTe, CdTe at 2.3 Å"], "other_endings": [], "bonding": "shortest distance across 2.67 Å (Cd–P, the film's atom first); contacts within 1.17 times their covalent radii and 0.7 Å of both atoms' shortest: Cd–P 2.2 per nm² at 2.67–2.71 Å, Te–Li 4.4 per nm² at 2.83–3.03 Å, Cd–Li 1.1 per nm² at 2.92 Å", "structure": {"cell_A": [[8.046, 0.0, 0.0], [0.0, 11.379, 0.0], [0.0, 0.0, 57.6]], "symbols": "Li Zn P Li Zn P Li Zn P Li Zn P Li Zn P Li Zn P Li Zn P Li Zn P Li Zn P Li Zn P Li Zn P Li Zn P Li Zn P Li Zn P Li Zn P Li Zn P Li Zn P Li Zn P Li Zn P Li Zn P Li Zn P Li Zn P Li Zn P Li Zn P Li Zn P Li Zn P Li Zn P Li Zn P Li Zn P Li Zn P Li Zn P Li Zn P Li Zn P Li Zn P Li Zn P Li Zn P Li Zn P Li Zn P Li Zn P Li Zn P Li Zn P Li Zn P Li Zn P Li Zn P Cd Te Cd Te Cd Te Cd Te Cd Te Cd Te Cd Te Cd Te Cd Te Cd Te Cd Te Cd Te Cd Te Cd Te Cd Te Cd Te Cd Te Cd Te Cd Te Cd Te Cd Te Cd Te Cd Te Cd Te Cd Te Cd Te Cd Te Cd Te Cd Te Cd Te", "substrate_atoms": 132, "positions_from_the_learned_potential_A": [[0.0, 11.31, 6.91], [0.0, 2.5, 7.54], [2.01, 1.41, 7.1], [2.01, 2.89, 9.2], [2.01, 0.05, 9.09], [0.0, 4.3, 9.09], [0.0, 11.37, 11.13], [0.0, 2.83, 11.14], [2.01, 1.42, 11.15], [2.01, 2.84, 13.14], [2.01, 0.0, 13.14], [0.0, 4.27, 13.14], [0.0, 0.0, 15.15], [0.0, 2.84, 15.15], [2.01, 1.42, 15.15], [2.01, 2.84, 17.16], [2.01, 0.0, 17.16], [0.0, 4.27, 17.16], [0.0, 0.0, 19.17], [0.0, 2.84, 19.17], [2.01, 1.42, 19.17], [2.01, 2.84, 21.18], [2.01, 0.0, 21.18], [0.0, 4.27, 21.18], [8.04, 11.37, 23.2], [0.01, 2.82, 23.16], [2.01, 1.39, 23.2], [2.02, 2.9, 25.12], [1.99, 11.34, 25.28], [0.02, 4.31, 25.15], [7.89, 11.2, 27.62], [8.03, 2.54, 26.7], [1.96, 1.43, 27.22], [0.0, 5.63, 6.91], [0.0, 8.19, 7.54], [2.01, 7.1, 7.1], [2.01, 8.58, 9.2], [2.01, 5.74, 9.09], [0.0, 9.99, 9.09], [0.0, 5.68, 11.13], [0.0, 8.52, 11.14], [2.01, 7.11, 11.15], [2.01, 8.53, 13.14], [2.01, 5.69, 13.14], [0.0, 9.96, 13.14], [0.0, 5.69, 15.15], [0.0, 8.53, 15.15], [2.01, 7.11, 15.15], [2.01, 8.53, 17.16], [2.01, 5.69, 17.16], [0.0, 9.96, 17.16], [0.0, 5.69, 19.17], [0.0, 8.53, 19.17], [2.01, 7.11, 19.17], [2.01, 8.53, 21.18], [2.01, 5.69, 21.18], [0.0, 9.96, 21.18], [0.01, 5.71, 23.16], [8.04, 8.53, 23.2], [2.02, 7.12, 23.15], [1.99, 8.62, 25.1], [2.03, 5.78, 25.18], [8.01, 9.98, 25.24], [0.29, 5.53, 27.31], [7.97, 8.33, 27.0], [1.98, 7.25, 27.09], [4.02, 11.31, 6.91], [4.02, 2.5, 7.54], [6.04, 1.41, 7.1], [6.04, 2.89, 9.2], [6.04, 0.05, 9.09], [4.02, 4.3, 9.09], [4.02, 11.37, 11.13], [4.02, 2.83, 11.14], [6.04, 1.42, 11.15], [6.03, 2.84, 13.14], [6.03, 0.0, 13.14], [4.02, 4.27, 13.14], [4.02, 0.0, 15.15], [4.02, 2.84, 15.15], [6.03, 1.42, 15.15], [6.03, 2.84, 17.16], [6.03, 0.0, 17.16], [4.02, 4.27, 17.16], [4.02, 0.0, 19.17], [4.02, 2.84, 19.17], [6.03, 1.42, 19.17], [6.03, 2.84, 21.18], [6.03, 0.0, 21.18], [4.02, 4.27, 21.18], [4.04, 11.36, 23.2], [4.01, 2.83, 23.19], [6.03, 1.42, 23.14], [6.02, 2.9, 25.08], [6.06, 0.05, 25.17], [3.99, 4.31, 25.24], [4.15, 11.36, 27.58], [4.04, 2.53, 26.82], [6.08, 1.44, 27.1], [4.02, 5.63, 6.91], [4.02, 8.19, 7.54], [6.04, 7.1, 7.1], [6.04, 8.58, 9.2], [6.04, 5.74, 9.09], [4.02, 9.99, 9.09], [4.02, 5.68, 11.13], [4.02, 8.52, 11.14], [6.04, 7.11, 11.15], [6.03, 8.53, 13.14], [6.03, 5.69, 13.14], [4.02, 9.96, 13.14], [4.02, 5.69, 15.15], [4.02, 8.53, 15.15], [6.03, 7.11, 15.15], [6.03, 8.53, 17.16], [6.03, 5.69, 17.16], [4.02, 9.96, 17.16], [4.02, 5.69, 19.17], [4.02, 8.53, 19.17], [6.03, 7.11, 19.17], [6.03, 8.53, 21.18], [6.03, 5.69, 21.18], [4.02, 9.96, 21.18], [4.02, 5.68, 23.19], [4.03, 8.54, 23.2], [6.03, 7.1, 23.2], [6.06, 8.54, 25.18], [6.02, 5.64, 25.22], [4.06, 9.99, 25.27], [3.5, 5.52, 27.81], [4.05, 8.15, 26.81], [6.03, 6.92, 27.23], [3.34, 6.27, 49.9], [3.06, 8.92, 50.69], [6.93, 5.97, 48.29], [1.56, 5.02, 48.18], [2.95, 6.0, 45.92], [2.93, 8.84, 45.92], [4.29, 9.79, 43.63], [1.59, 5.04, 43.62], [2.95, 6.0, 41.33], [2.93, 8.84, 41.33], [6.97, 6.0, 39.03], [1.59, 5.04, 39.03], [2.95, 6.0, 36.74], [2.93, 8.84, 36.73], [6.97, 6.0, 34.44], [1.59, 5.04, 34.44], [2.83, 5.76, 32.01], [2.99, 8.62, 32.19], [6.89, 6.31, 29.74], [1.41, 4.77, 29.74], [6.02, 2.48, 49.9], [5.74, 5.13, 50.69], [1.56, 2.17, 48.29], [4.24, 1.22, 48.18], [5.63, 2.21, 45.92], [5.62, 5.04, 45.92], [6.97, 6.0, 43.63], [4.28, 1.25, 43.62], [5.63, 2.21, 41.33], [5.62, 5.04, 41.33], [1.61, 2.21, 39.03], [4.28, 1.25, 39.03], [5.63, 2.21, 36.74], [5.62, 5.04, 36.73], [1.61, 2.21, 34.44], [4.28, 1.25, 34.44], [5.69, 2.34, 32.25], [5.62, 5.17, 32.01], [1.56, 1.95, 29.83], [4.23, 1.21, 30.18], [0.66, 10.07, 49.9], [0.38, 1.34, 50.69], [4.24, 9.76, 48.29], [6.92, 8.81, 48.18], [0.27, 9.79, 45.92], [0.25, 1.25, 45.92], [1.61, 2.21, 43.63], [6.96, 8.84, 43.62], [0.27, 9.79, 41.33], [0.25, 1.25, 41.33], [4.29, 9.79, 39.03], [6.96, 8.84, 39.03], [0.27, 9.79, 36.74], [0.25, 1.25, 36.73], [4.29, 9.79, 34.44], [6.96, 8.84, 34.44], [0.44, 9.83, 32.28], [0.23, 1.25, 32.19], [4.83, 9.96, 30.63], [7.34, 9.18, 29.76]], "relaxed_positions_A": [[0.0, 11.31, 6.91], [0.0, 2.5, 7.54], [2.01, 1.41, 7.1], [2.01, 2.89, 9.2], [2.01, 0.05, 9.09], [0.0, 4.3, 9.09], [0.0, 11.37, 11.13], [0.0, 2.83, 11.14], [2.01, 1.42, 11.15], [2.01, 2.84, 13.14], [2.01, 0.0, 13.14], [0.0, 4.27, 13.14], [0.0, 0.0, 15.15], [0.0, 2.84, 15.15], [2.01, 1.42, 15.15], [2.01, 2.84, 17.16], [2.01, 0.0, 17.16], [0.0, 4.27, 17.16], [0.0, 0.0, 19.17], [0.0, 2.84, 19.17], [2.01, 1.42, 19.17], [2.01, 2.84, 21.18], [2.01, 0.0, 21.18], [0.0, 4.27, 21.18], [8.03, 11.36, 23.2], [0.01, 2.83, 23.16], [2.01, 1.39, 23.21], [2.01, 2.9, 25.13], [1.99, 11.34, 25.28], [0.02, 4.32, 25.16], [7.89, 11.19, 27.62], [8.02, 2.54, 26.7], [1.95, 1.43, 27.23], [0.0, 5.63, 6.91], [0.0, 8.19, 7.54], [2.01, 7.1, 7.1], [2.01, 8.58, 9.2], [2.01, 5.74, 9.09], [0.0, 9.99, 9.09], [0.0, 5.68, 11.13], [0.0, 8.52, 11.14], [2.01, 7.11, 11.15], [2.01, 8.53, 13.14], [2.01, 5.69, 13.14], [0.0, 9.96, 13.14], [0.0, 5.69, 15.15], [0.0, 8.53, 15.15], [2.01, 7.11, 15.15], [2.01, 8.53, 17.16], [2.01, 5.69, 17.16], [0.0, 9.96, 17.16], [0.0, 5.69, 19.17], [0.0, 8.53, 19.17], [2.01, 7.11, 19.17], [2.01, 8.53, 21.18], [2.01, 5.69, 21.18], [0.0, 9.96, 21.18], [0.01, 5.7, 23.17], [8.04, 8.53, 23.19], [2.02, 7.13, 23.16], [2.0, 8.6, 25.12], [2.04, 5.78, 25.2], [8.01, 9.98, 25.24], [0.27, 5.53, 27.32], [8.0, 8.29, 26.95], [2.0, 7.24, 27.13], [4.02, 11.31, 6.91], [4.02, 2.5, 7.54], [6.04, 1.41, 7.1], [6.04, 2.89, 9.2], [6.04, 0.05, 9.09], [4.02, 4.3, 9.09], [4.02, 11.37, 11.13], [4.02, 2.83, 11.14], [6.04, 1.42, 11.15], [6.03, 2.84, 13.14], [6.03, 0.0, 13.14], [4.02, 4.27, 13.14], [4.02, 0.0, 15.15], [4.02, 2.84, 15.15], [6.03, 1.42, 15.15], [6.03, 2.84, 17.16], [6.03, 0.0, 17.16], [4.02, 4.27, 17.16], [4.02, 0.0, 19.17], [4.02, 2.84, 19.17], [6.03, 1.42, 19.17], [6.03, 2.84, 21.18], [6.03, 0.0, 21.18], [4.02, 4.27, 21.18], [4.04, 11.36, 23.21], [4.01, 2.83, 23.19], [6.03, 1.43, 23.15], [6.02, 2.89, 25.09], [6.06, 0.06, 25.2], [4.0, 4.3, 25.26], [4.13, 11.35, 27.58], [4.04, 2.52, 26.82], [6.07, 1.45, 27.14], [4.02, 5.63, 6.91], [4.02, 8.19, 7.54], [6.04, 7.1, 7.1], [6.04, 8.58, 9.2], [6.04, 5.74, 9.09], [4.02, 9.99, 9.09], [4.02, 5.68, 11.13], [4.02, 8.52, 11.14], [6.04, 7.11, 11.15], [6.03, 8.53, 13.14], [6.03, 5.69, 13.14], [4.02, 9.96, 13.14], [4.02, 5.69, 15.15], [4.02, 8.53, 15.15], [6.03, 7.11, 15.15], [6.03, 8.53, 17.16], [6.03, 5.69, 17.16], [4.02, 9.96, 17.16], [4.02, 5.69, 19.17], [4.02, 8.53, 19.17], [6.03, 7.11, 19.17], [6.03, 8.53, 21.18], [6.03, 5.69, 21.18], [4.02, 9.96, 21.18], [4.02, 5.67, 23.2], [4.03, 8.53, 23.19], [6.03, 7.1, 23.21], [6.06, 8.54, 25.17], [6.02, 5.64, 25.24], [4.06, 9.99, 25.28], [3.5, 5.49, 27.84], [4.06, 8.17, 26.82], [6.04, 6.95, 27.24], [3.35, 6.26, 49.92], [3.07, 8.91, 50.72], [6.93, 5.95, 48.31], [1.56, 5.01, 48.2], [2.96, 5.99, 45.95], [2.94, 8.82, 45.94], [4.3, 9.78, 43.65], [1.6, 5.03, 43.65], [2.96, 5.99, 41.35], [2.94, 8.82, 41.35], [6.98, 5.99, 39.06], [1.6, 5.03, 39.05], [2.96, 5.99, 36.76], [2.94, 8.82, 36.76], [6.98, 5.99, 34.46], [1.6, 5.03, 34.46], [2.84, 5.76, 32.03], [2.98, 8.63, 32.23], [6.88, 6.32, 29.74], [1.39, 4.78, 29.81], [6.03, 2.47, 49.92], [5.75, 5.12, 50.72], [1.57, 2.16, 48.31], [4.25, 1.21, 48.2], [5.64, 2.2, 45.95], [5.62, 5.03, 45.94], [6.98, 5.99, 43.65], [4.28, 1.24, 43.65], [5.64, 2.2, 41.35], [5.62, 5.03, 41.35], [1.62, 2.2, 39.06], [4.28, 1.24, 39.05], [5.64, 2.2, 36.76], [5.62, 5.03, 36.76], [1.62, 2.2, 34.46], [4.28, 1.24, 34.46], [5.7, 2.33, 32.26], [5.62, 5.16, 32.04], [1.58, 1.95, 29.82], [4.23, 1.17, 30.22], [0.67, 10.06, 49.92], [0.39, 1.32, 50.72], [4.25, 9.75, 48.31], [6.93, 8.8, 48.2], [0.28, 9.78, 45.95], [0.26, 1.24, 45.94], [1.62, 2.2, 43.65], [6.97, 8.82, 43.65], [0.28, 9.78, 41.35], [0.26, 1.24, 41.35], [4.3, 9.78, 39.06], [6.97, 8.82, 39.05], [0.28, 9.78, 36.76], [0.26, 1.24, 36.76], [4.3, 9.78, 34.46], [6.97, 8.82, 34.46], [0.43, 9.85, 32.29], [0.24, 1.25, 32.21], [4.85, 9.93, 30.68], [7.36, 9.16, 29.81]], "largest_force_eV_per_A": 0.032}, "run_times": ["structure search with the learned potential PET-MAD and D3 (192 atoms): 291 s on 16 vCPUs (Intel Xeon).", "r²SCAN+rVV10 potentials and edges of a bulk crystal in our DFT code, 2 runs (2 to 3 atoms): 4 to 5 s each on 16 vCPUs (AMD EPYC).", "HSE06 band edges of a bulk crystal in our DFT code, 2 runs (2 to 3 atoms): 6 to 9 s each on 16 vCPUs (AMD EPYC).", "r²SCAN+rVV10 relaxation of a slab in our DFT code, 3 runs (60 to 192 atoms): 22 to 367 s each on 16 vCPUs (AMD EPYC, Intel Xeon).", "r²SCAN+rVV10 single point of a slab in our DFT code, 3 runs (60 to 192 atoms): 30 to 1,415 s each on 16 vCPUs (AMD EPYC, Intel Xeon)."]}